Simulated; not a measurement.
{"series": "Competing phases: a (111) superlattice of perovskite SrTiO₃ and LaScO₃, stress-free", "what_changes": "the number of planes of each", "about": "These values are gathered from the members' own records, and the series may have further members that aren't given here. A pair of members is compared in the methods that have both. The methods disagree on it if two put it in opposite orders, each by more than any stated margin, and it's otherwise too close to tell if one is within that margin. Signs are counted likewise. A percentage is null where the mean size is within the margin. Agreement between methods doesn't show that they're right.", "quantities": [{"quantity": "its energy over the compounds into which it could split, in meV per formula unit", "methods_and_checks": ["DFT in VASP at 0 K, in small ordered cells, from structures that the learned potential PET-MAD proposed. Each functional has its own relaxations, but for HSE06, which is on the r²SCAN+rVV10 structures. For such cells it has no check against measurements."], "members": [{"member": "3 and 1", "r²SCAN+rVV10": 23.5, "PBEsol": 22.8, "LDA": 23.2, "HSE06": 25.3}, {"member": "1 and 1", "r²SCAN+rVV10": 14.3, "PBEsol": 14.2, "LDA": 11.9, "HSE06": 13.1}, {"member": "2 and 2", "r²SCAN+rVV10": 38.6, "PBEsol": 33.6, "LDA": 34.6, "HSE06": 39.9}], "agreement": {"margin": 1.5, "all methods": {"on_each_member's_sign": {"agree": 3, "disagree": 0}, "on_each_pair's_order": {"agree": 3, "disagree": 0}}, "PBEsol against r²SCAN+rVV10": {"on_each_member's_sign": {"agree": 3, "disagree": 0}, "on_each_pair's_order": {"agree": 3, "disagree": 0}, "mean_difference": -1.93, "mean_absolute_difference_as_percent_of_the_mean_size": 7.6, "mean_absolute_difference_in_changes_between_members_as_percent_of_their_mean_size": 20.2}, "LDA against r²SCAN+rVV10": {"on_each_member's_sign": {"agree": 3, "disagree": 0}, "on_each_pair's_order": {"agree": 3, "disagree": 0}, "mean_difference": -2.23, "mean_absolute_difference_as_percent_of_the_mean_size": 8.8, "mean_absolute_difference_in_changes_between_members_as_percent_of_their_mean_size": 15.2}, "HSE06 against r²SCAN+rVV10": {"on_each_member's_sign": {"agree": 3, "disagree": 0}, "on_each_pair's_order": {"agree": 3, "disagree": 0}, "mean_difference": 0.633, "mean_absolute_difference_as_percent_of_the_mean_size": 5.6, "mean_absolute_difference_in_changes_between_members_as_percent_of_their_mean_size": 12.3}}}]}